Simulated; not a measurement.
{"series": "Adsorption of compounds of Al on β-Si₃N₄(0001) with 6.0 NH₂ and 6.0 NH per nm², beyond DFT", "what_changes": "the ligands", "about": "These values are gathered from the members' own records, and the series may have further members that aren't given here. A pair of members is compared in the methods that have both. The methods disagree on it if two put it in opposite orders, each by more than any stated margin, and it's otherwise too close to tell if one is within that margin. Signs are counted likewise. A percentage is null where the mean size is within the margin. Agreement between methods doesn't show that they're right.", "quantities": [{"quantity": "adsorption energy, in eV", "methods_and_checks": ["Plane-wave PAW DFT, with one adsorbate in a periodic slab's cell. A learned potential proposed the poses, r²SCAN+rVV10 relaxed the best, and the other functionals took its lowest structure, which they relaxed again on metals and left as it was elsewhere, so another form may be lower in them. Each value is for the lowest structure found in which the adsorbate stays whole, counted from the clean slab and the free adsorbate, and is negative for binding. A member that reacted in every start, or in effect in its lowest structure, is missing. Reactions weren't searched for and no barrier was calculated, so a member with no remark on a lower product may be only metastable too. Members can also differ in their cell, as each one's coverage shows, and unlike surfaces in their slab's thickness and in how fully they're ended. The methods beyond DFT are single points on r²SCAN+rVV10's structures. The RPA takes the whole slab and PBEsol's orbitals, and rSE adds renormalised single excitations. A CCSD(T)-corrected value is RPA+rSE's on the slab, or failing that r²SCAN+rVV10's, plus CCSD(T)'s difference from it on a capped cluster."], "members": [{"member": "AlCl3", "note": "0.7 per nm²; Al bonded to the surface's N at 1.92 Å; counted from the monomer, though its vapour can be largely dimers; in r²SCAN+rVV10 its class is unchecked against measurements; in CCSD(T) its class is unchecked against measurements", "CCSD(T)-corrected": -2.3, "RPA+rSE": -2.27, "RPA": -2.17, "r²SCAN+rVV10": -2.4, "rev-vdW-DF2": -2.18, "RPBE-D3": -2.24, "HSE06-D3": -2.56, "ωB97M-V": -2.38}, {"member": "AlMe2Cl", "note": "0.7 per nm²; Al bonded to the surface's N at 1.99 Å, hydrogen-bonded; counted from the monomer, though its vapour can be largely dimers; in r²SCAN+rVV10 its class is unchecked against measurements; in CCSD(T) its class is unchecked against measurements", "CCSD(T)-corrected": -1.69, "RPA+rSE": -1.69, "RPA": -1.57, "r²SCAN+rVV10": -1.78, "rev-vdW-DF2": -1.6, "RPBE-D3": -1.65, "HSE06-D3": -1.9, "ωB97M-V": -1.75}, {"member": "AlMe3", "note": "0.7 per nm²; Al bonded to the surface's N at 2.03 Å; counted from the monomer, though its vapour can be largely dimers; in r²SCAN+rVV10 its class is unchecked against measurements; in CCSD(T) its class is unchecked against measurements", "CCSD(T)-corrected": -1.39, "RPA+rSE": -1.4, "RPA": -1.27, "r²SCAN+rVV10": -1.48, "rev-vdW-DF2": -1.29, "RPBE-D3": -1.37, "HSE06-D3": -1.56, "ωB97M-V": -1.45}], "agreement": {"margin": 0.05, "all methods": {"on_each_member's_sign": {"agree": 3, "disagree": 0}, "on_each_pair's_order": {"agree": 3, "disagree": 0}}, "RPA+rSE against CCSD(T)-corrected": {"on_each_member's_sign": {"agree": 3, "disagree": 0}, "on_each_pair's_order": {"agree": 3, "disagree": 0}, "mean_difference": 0.00667, "mean_absolute_difference_as_percent_of_the_mean_size": 0.7, "mean_absolute_difference_in_changes_between_members_as_percent_of_their_mean_size": 4.4}, "RPA against CCSD(T)-corrected": {"on_each_member's_sign": {"agree": 3, "disagree": 0}, "on_each_pair's_order": {"agree": 3, "disagree": 0}, "mean_difference": 0.123, "mean_absolute_difference_as_percent_of_the_mean_size": 6.9, "mean_absolute_difference_in_changes_between_members_as_percent_of_their_mean_size": 1.1}, "r²SCAN+rVV10 against CCSD(T)-corrected": {"on_each_member's_sign": {"agree": 3, "disagree": 0}, "on_each_pair's_order": {"agree": 3, "disagree": 0}, "mean_difference": -0.0933, "mean_absolute_difference_as_percent_of_the_mean_size": 5.2, "mean_absolute_difference_in_changes_between_members_as_percent_of_their_mean_size": 1.1}, "rev-vdW-DF2 against CCSD(T)-corrected": {"on_each_member's_sign": {"agree": 3, "disagree": 0}, "on_each_pair's_order": {"agree": 3, "disagree": 0}, "mean_difference": 0.103, "mean_absolute_difference_as_percent_of_the_mean_size": 5.8, "mean_absolute_difference_in_changes_between_members_as_percent_of_their_mean_size": 3.3}, "RPBE-D3 against CCSD(T)-corrected": {"on_each_member's_sign": {"agree": 3, "disagree": 0}, "on_each_pair's_order": {"agree": 3, "disagree": 0}, "mean_difference": 0.04, "mean_absolute_difference_as_percent_of_the_mean_size": 2.2, "mean_absolute_difference_in_changes_between_members_as_percent_of_their_mean_size": 4.4}, "HSE06-D3 against CCSD(T)-corrected": {"on_each_member's_sign": {"agree": 3, "disagree": 0}, "on_each_pair's_order": {"agree": 3, "disagree": 0}, "mean_difference": -0.213, "mean_absolute_difference_as_percent_of_the_mean_size": 11.9, "mean_absolute_difference_in_changes_between_members_as_percent_of_their_mean_size": 9.9}, "ωB97M-V against CCSD(T)-corrected": {"on_each_member's_sign": {"agree": 3, "disagree": 0}, "on_each_pair's_order": {"agree": 3, "disagree": 0}, "mean_difference": -0.0667, "mean_absolute_difference_as_percent_of_the_mean_size": 3.7, "mean_absolute_difference_in_changes_between_members_as_percent_of_their_mean_size": 2.2}}}]}